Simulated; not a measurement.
{"series": "Reactions with HI in the gas: protolysis, by its H–I, at a precursor's hfac", "what_changes": "the precursor, which may be a fragment of one or the product of its earlier exchanges, and may never have been made", "about": "These values are gathered from the members' own records, and the series may have further members that aren't given here. A pair of members is compared in the methods that have both. The methods disagree on it if two put it in opposite orders, each by more than any stated margin, and it's otherwise too close to tell if one is within that margin. Signs are counted likewise. A percentage is null where the mean size is within the margin. Agreement between methods doesn't show that they're right.", "quantities": [{"quantity": "the reaction's enthalpy at 298 K, in kJ/mol", "methods_and_checks": ["Single points in def2-TZVPD in PySCF, on ωB97X-D3(BJ) structures (or in a few cases ωB97X-V's) that the learned potential OrbMol-v2 proposed, with harmonic thermal terms. Each is one reaction of free molecules in the gas, which was listed by rule, and the pair may react faster in another way. Against measurements on small molecules, ωB97M-V missed three of our five marks. Its reaction enthalpies are off by 7 kJ/mol on average (8%) in 27 cases with no transition metal, which passed, and by 20 (24%) in 14 with one, which missed. Its 16 rates of abstraction are off threefold on average, which passed. Its 12 other rates are off twentyfold, and their changes between like cases by 106%, which missed. The worst are its only two of transition metals: Ti(NMe2)4 with NH3 is ten million times too slow, for no known reason, and Fe(CO)4 with H2, which changes spin, 20,000 times too fast. Its 20 activation energies are off by 7 kJ/mol (42%), which missed. In that order CCSD(T), which lacks that Ti case, is off by 6%, 16%, elevenfold, eightfold and 21%. Four more cases have no calculated rate. Nearly all the rates are of silanes and germanes, and none is of Mo, W, Ru, Rh or Ir, nor of an exchange between centres, a silylation, an addition to an oxo or a transfer of O."], "members": [{"member": "Cu(hfac)(cod) + HI → Cu(cod)I + Hhfac (cod is 1,5-cyclooctadiene, C8H12) (hfac is hexafluoroacetylacetonate, C5HO2F6)", "ωB97M-V": -11.3, "PW6B95-D3(BJ)": -13.2, "PBE0-D3(BJ)": -17.6, "r²SCAN-D4": 5.9}, {"member": "Cu(hfac)(vtms) + HI → Cu(vtms)I + Hhfac (vtms is vinyltrimethylsilane, SiC5H12) (hfac is hexafluoroacetylacetonate, C5HO2F6)", "ωB97M-V": -11.2, "PW6B95-D3(BJ)": -13.6, "PBE0-D3(BJ)": -16.6, "r²SCAN-D4": 7.2}, {"member": "Ir(hfac)(CO)2 + HI → IrI(CO)2 + Hhfac (hfac is hexafluoroacetylacetonate, C5HO2F6)", "note": "Its own record has doubts.", "ωB97M-V": 70.8, "PW6B95-D3(BJ)": 62.3, "PBE0-D3(BJ)": 56.5, "r²SCAN-D4": 66.9}, {"member": "Rh(hfac)(CO)2 + HI → RhI(CO)2 + Hhfac (hfac is hexafluoroacetylacetonate, C5HO2F6)", "ωB97M-V": 57.8, "PW6B95-D3(BJ)": 50.2, "PBE0-D3(BJ)": 43.8, "r²SCAN-D4": 58.8}], "agreement": {"margin": 4.0, "all methods": {"on_each_member's_sign": {"agree": 2, "disagree": 2}, "on_each_pair's_order": {"agree": 5, "disagree": 0, "too_close_to_tell": 1}}, "PW6B95-D3(BJ) against ωB97M-V": {"on_each_member's_sign": {"agree": 4, "disagree": 0}, "on_each_pair's_order": {"agree": 5, "disagree": 0, "too_close_to_tell": 1}, "mean_difference": -5.1, "mean_absolute_difference_as_percent_of_the_mean_size": 13.5, "mean_absolute_difference_in_changes_between_members_as_percent_of_their_mean_size": 7.9}, "PBE0-D3(BJ) against ωB97M-V": {"on_each_member's_sign": {"agree": 4, "disagree": 0}, "on_each_pair's_order": {"agree": 5, "disagree": 0, "too_close_to_tell": 1}, "mean_difference": -10.0, "mean_absolute_difference_as_percent_of_the_mean_size": 26.5, "mean_absolute_difference_in_changes_between_members_as_percent_of_their_mean_size": 10.9}, "r²SCAN-D4 against ωB97M-V": {"on_each_member's_sign": {"agree": 2, "disagree": 2}, "on_each_pair's_order": {"agree": 5, "disagree": 0, "too_close_to_tell": 1}, "mean_difference": 8.18, "mean_absolute_difference_as_percent_of_the_mean_size": 26.8, "mean_absolute_difference_in_changes_between_members_as_percent_of_their_mean_size": 26.4}}}, {"quantity": "the enthalpy of the fastest path's highest saddle over the free reactants at 298 K, in kJ/mol", "methods_and_checks": ["Single points in def2-TZVPD in PySCF, on ωB97X-D3(BJ) structures (or in a few cases ωB97X-V's) that the learned potential OrbMol-v2 proposed, with harmonic thermal terms. Each is one reaction of free molecules in the gas, which was listed by rule, and the pair may react faster in another way. Against measurements on small molecules, ωB97M-V missed three of our five marks. Its reaction enthalpies are off by 7 kJ/mol on average (8%) in 27 cases with no transition metal, which passed, and by 20 (24%) in 14 with one, which missed. Its 16 rates of abstraction are off threefold on average, which passed. Its 12 other rates are off twentyfold, and their changes between like cases by 106%, which missed. The worst are its only two of transition metals: Ti(NMe2)4 with NH3 is ten million times too slow, for no known reason, and Fe(CO)4 with H2, which changes spin, 20,000 times too fast. Its 20 activation energies are off by 7 kJ/mol (42%), which missed. In that order CCSD(T), which lacks that Ti case, is off by 6%, 16%, elevenfold, eightfold and 21%. Four more cases have no calculated rate. Nearly all the rates are of silanes and germanes, and none is of Mo, W, Ru, Rh or Ir, nor of an exchange between centres, a silylation, an addition to an oxo or a transfer of O."], "members": [{"member": "Cu(hfac)(cod) + HI → Cu(cod)I + Hhfac (cod is 1,5-cyclooctadiene, C8H12) (hfac is hexafluoroacetylacetonate, C5HO2F6)", "ωB97M-V": 8.7, "PW6B95-D3(BJ)": 5.1, "PBE0-D3(BJ)": 4.5, "r²SCAN-D4": 14.7}, {"member": "Cu(hfac)(vtms) + HI → Cu(vtms)I + Hhfac (vtms is vinyltrimethylsilane, SiC5H12) (hfac is hexafluoroacetylacetonate, C5HO2F6)", "ωB97M-V": 6.6, "PW6B95-D3(BJ)": 2.9, "PBE0-D3(BJ)": -3.2, "r²SCAN-D4": 4.2}, {"member": "Ir(hfac)(CO)2 + HI → IrI(CO)2 + Hhfac (hfac is hexafluoroacetylacetonate, C5HO2F6)", "note": "Its own record has doubts.", "ωB97M-V": 30.8, "PW6B95-D3(BJ)": 28.5, "PBE0-D3(BJ)": 17.3, "r²SCAN-D4": 15.7}, {"member": "Rh(hfac)(CO)2 + HI → RhI(CO)2 + Hhfac (hfac is hexafluoroacetylacetonate, C5HO2F6)", "ωB97M-V": 60.9, "PW6B95-D3(BJ)": 59.5, "PBE0-D3(BJ)": 57.1, "r²SCAN-D4": 63.0}], "agreement": {"margin": 4.0, "all methods": {"on_each_member's_sign": {"agree": 3, "disagree": 0, "too_close_to_tell": 1}, "on_each_pair's_order": {"agree": 4, "disagree": 0, "too_close_to_tell": 2}}, "PW6B95-D3(BJ) against ωB97M-V": {"on_each_member's_sign": {"agree": 3, "disagree": 0, "too_close_to_tell": 1}, "on_each_pair's_order": {"agree": 5, "disagree": 0, "too_close_to_tell": 1}, "mean_difference": -2.75, "mean_absolute_difference_as_percent_of_the_mean_size": 10.3, "mean_absolute_difference_in_changes_between_members_as_percent_of_their_mean_size": 4.4}, "PBE0-D3(BJ) against ωB97M-V": {"on_each_member's_sign": {"agree": 3, "disagree": 0, "too_close_to_tell": 1}, "on_each_pair's_order": {"agree": 5, "disagree": 0, "too_close_to_tell": 1}, "mean_difference": -7.82, "mean_absolute_difference_as_percent_of_the_mean_size": 29.3, "mean_absolute_difference_in_changes_between_members_as_percent_of_their_mean_size": 18.8}, "r²SCAN-D4 against ωB97M-V": {"on_each_member's_sign": {"agree": 4, "disagree": 0}, "on_each_pair's_order": {"agree": 4, "disagree": 0, "too_close_to_tell": 2}, "mean_difference": -2.35, "mean_absolute_difference_as_percent_of_the_mean_size": 23.9, "mean_absolute_difference_in_changes_between_members_as_percent_of_their_mean_size": 36.6}}}]}